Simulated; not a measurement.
{"property": "local vibrational modes of a defect", "host": "cubic BN", "formula": "BN", "defect": "C on a site of B paired with S on a site of N", "symbol": "C_B–S_N", "charge": "+1", "space_group_of_the_host": "F-43m", "series": ["Local modes of C on a site of B paired with another defect, in cubic BN", "Local modes of C_B–S_N in cubic BN, by charge", "Local modes of C_B–S_N(+1) across hosts"], "method": "Every value is calculated by DFT, and not measured, in the plane-wave PAW program VASP 6.6.1, and is in the meta-GGA r²SCAN unless it's under another method's name. The cell has 96 sites, on the lattice of r²SCAN in our DFT code, with one mean-value k-point, a cutoff of 500 eV and the PAW files B_GW, C_GW_new, N_GW_new and S_GW. Its charge has a uniform background, and its forces no correction for that. Each run began with a rough one in PBEsol, from neutral atoms, whose mismatch in charge can set off a BRMIX warning there. The form and spin that it starts from were the lowest at this charge in HSE06, in a search of many sites, shapes and spins in our DFT code, on an earlier build, in which this charge is stable for some Fermi levels. That leaves out states whose carrier spreads into the host's bands. Such a search misses a lower form in about 4% of cases. r²SCAN relaxed that start, and moved the light atom (C#1) by ±0.02 Å along three axes. The other force constants began as the perfect supercell's in r²SCAN, with guessed springs for new bonds. Those that a local mode needs were then calculated, by further moves along it, until at least 95% of it lay along calculated moves. That analysis is by our own code. To compare methods, the screened hybrid HSE06 and the GGAs PBEsol and RPBE were each set to relax the defect in that cell, and to move one light atom there along its stiffest axis. All keep that one lattice. Each method's own would change its values. There is no dispersion term, spin–orbit coupling, temperature or zero-point expansion of the lattice.", "lab_check": "For modes of heavier atoms, r²SCAN passed a check against 45 measured lines in semiconductors, with none in an oxide. It found no mode for one. Its harmonic values of the rest were 2.0% off on average and 9% at worst, and its changes between defects in one host were 8% off, with the right sign in 269 of the 270 that were over 3%. HSE06 was about 2% off, and PBEsol and RPBE 3 to 4% too low. Over both H and heavier atoms, 45 isotope shifts were 4.6% off. Most of the measured lines were read in abstracts, reviews and tables, and no mode in a gap of the host's bands was among them.", "known_error": "In 95 defects in oxides, nitrides and other crystals with wide gaps, a cell of about twice this size changed local modes by 0.5% on average and 2.6% at most, but for one that relaxed otherwise. A 2×2×2 k-mesh changed those of about 120 defects by 0.2% on average and 3% at most. Harder PAW files at 950 eV changed 115 defects' modes by 0.5% on average and 7% at most. Moving every atom changed three defects' by at most 0.2%. A mode near a band's edge can count as local in one cell and not in another, and one can be missed if it's weakly localised, above all in a gap, or if it lies mostly on a displaced neighbour. Under 1,000 cm⁻¹ HSE06's values, which come from its forces, are now and then rough. ", "definitions": "A local mode here lies outside the perfect crystal's phonon bands (over 1% above their top, or in a gap and 2.5% clear of them), and has at least 30% of its kinetic energy on the light atoms and their neighbours. The defect's other atoms may have modes of their own, which are given apart, and only where they were calculated and lie over 2% above the bands. The point group is that of the atoms within about 3 Å of the defect, to 0.05 Å. Modes that it makes degenerate are given as one, at their mean, since the cell's shape and its k-points can split them, and can lower the point group too. Wavenumbers are harmonic unless they're called anharmonic, and are for each element's commonest isotope. Whether a mode shows in infrared absorption or Raman scattering isn't calculated. A light atom's force constants and own wavenumbers are with every other atom held, along its three principal axes, and aren't lines of a spectrum. Its quartiles are those of the wavenumbers among which its kinetic energy along that axis is shared once all atoms move. Inside the host's bands these are rough, since they rest mostly on the perfect crystal's force constants, and are no sharp lines. A small v is a vacancy.", "structure_in_r²SCAN": {"shape": "One C lies 0.42 Å from a 4-fold site of B, with 3 N at 1.46 Å and 1 S at 1.99 Å. One S lies on a 4-fold site of N, with 3 B at 1.76 to 1.77 Å and 1 C at 1.99 Å. Those two atoms are 1.99 Å apart.", "point_group": "C3v", "atoms_Å": {"C#1": "0.000 0.000 0.000", "N#2": "-1.085 -0.691 0.691", "N#3": "0.691 1.090 0.690", "N#4": "0.691 -0.691 -1.090", "S#5": "-1.147 1.148 -1.147"}, "largest_force_left_eV/Å": 0.005}, "electrons_in_r²SCAN": {"net_spin_μB": 1, "moments_in_the_atoms'_spheres_μB": {"C#1": 0.4, "S#5": 0.16}, "least_gap_within_one_spin_at_the_k_point_eV": 2.03, "energies_of_other_net_spins_above_it_unrelaxed_eV": {"3 μB": 5.55}}, "top_of_the_host's_phonon_bands_in_r²SCAN": "1312 cm⁻¹, from the force constants of a perfect cell of 216 sites. Those lack the long-range field of the longest longitudinal optical waves, which may lie higher, or in a gap. Without that field a gap among the optical bands can also close, and a mode in it then isn't listed.", "local_modes": "In r²SCAN none was found about C#1, whose motion is shared among the host's own modes, or only weakly localised.", "light_atoms_in_r²SCAN": [{"atom": "C#1", "neighbours_Å": {"N#2": 1.46, "N#3": 1.464, "N#4": 1.464, "S#5": 1.987}, "principal_axes": [{"axis": "0.82 0.41 -0.41", "force_constant_eV/Å²": 43.5, "own_wavenumber_cm⁻¹": 993, "quartiles_cm⁻¹": [690, 1110, 1170]}, {"axis": "0.00 0.71 0.70", "force_constant_eV/Å²": 42.9, "own_wavenumber_cm⁻¹": 986, "quartiles_cm⁻¹": [690, 1100, 1170]}, {"axis": "-0.58 0.57 -0.58", "force_constant_eV/Å²": 19.0, "own_wavenumber_cm⁻¹": 657, "quartiles_cm⁻¹": [600, 650, 710]}]}], "own_wavenumber_of_C#1_along_its_stiffest_axis": {"by_method_cm⁻¹": {"r²SCAN": 993, "HSE06": 1022, "PBEsol": 979, "RPBE": 979}, "methods'_range_as_%_of_their_mean": 4.3}, "bonds_by_method_Å": {"mean from C#1 to N#2, N#3 and N#4": {"r²SCAN": 1.462, "HSE06": 1.459, "PBEsol": 1.462, "RPBE": 1.465}}, "host_crystal": {"primitive_cell_Å": ["1.8049 -1.8049 0.0000", "-1.8049 0.0000 -1.8049", "1.8049 1.8049 0.0000"], "supercell_matrices": {"96 sites": [[2, -2, 0], [4, 3, 3], [-2, 1, 3]]}}, "run_times": ["r²SCAN relaxation, force constants and local modes, in VASP, in the small cell (96 atoms): 1,176 s on 16 vCPUs (Intel Xeon).", "HSE06 relaxation and displacements, in VASP, in the small cell (96 atoms): 834 s on 32 vCPUs (Intel Xeon).", "PBEsol relaxation and displacements, in VASP, in the small cell (96 atoms): 250 s on 16 vCPUs (AMD EPYC).", "RPBE relaxation and displacements, in VASP, in the small cell (96 atoms): 234 s on 16 vCPUs (AMD EPYC).", "r²SCAN single point at another spin, in VASP, in the small cell (96 atoms): 102 s on 16 vCPUs (Intel Xeon)."]}